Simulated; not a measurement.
{"material": "Pnma Bi₂S₃(100) on P-4m2 HgCdTe₂(100) [zincblende (110)]", "family": "junctions of semiconductors and insulators", "design": {"substrate": "HgCdTe2", "film": "Bi2S3", "fit": 1}, "method": "One abrupt interface between two stoichiometric slabs in vacuum, at 0 K, with the film strained to the substrate. Indices are on the axes of each space group's standard setting. Each crystal was relaxed beforehand in r²SCAN+rVV10 in VASP. The learned potential PET-MAD ranked its faces and endings, and with D3 chose the arrangement, and but for magnetic metals and some other magnets set the film's thinning and inner displacements and each slab's far face, which DFT holds as they are. r²SCAN+rVV10 in our DFT code (PAW, 480 eV, dipole correction) relaxed up to 6 Å on each side of the interface, and the same atoms of each slab alone, for up to three pairs of endings. The values are those of the pair with the highest work of separation less the cost of its two cuts, which is the potential's less what the bare slabs gain in DFT. Band edges are those of the unstrained bulk crystals in HSE06, plus any spin–orbit shift, lined up by the atoms' potentials in each slab's middle, and followed to the interface along any field there. The spin–orbit shifts of HgCdTe₂ and Bi₂S₃ are HSE06's own, on that build. They're how far the whole zone's edges move, against the mean potential, when the coupling is turned on.", "check_against_measurements": {"summary": "The valence offsets were compared with published measurements on 103 pairs, whatever face was measured, and the conduction offsets on 40, many of them derived from measured gaps. They were 0.91 and 0.93 eV off (root mean square). Half of the valence offsets were within 0.38 eV, but 19 missed by over 1 eV, and the worst by 3.9 eV. Sorted afterwards, those with a face that is said to be made neutral by a partly filled plane, or with a warning of a field, did no better than predicting no change, and those with a gap of over 6 eV were about 1.2 eV off. The work and the dipole are unchecked. About a fifth of the library was added after this comparison: most of its magnets, ordered alloys and semimetals, every crystal of over 24 atoms, and those with Pr, Nd or a noble gas.", "properties": {"valence offset": {"bar": "missed, with a mean error in a change of 0.92 eV, against a bar of 0.35 and 1.76 for predicting no change", "least_change_taken_as_resolved": "0.95 eV"}, "conduction offset": {"bar": "missed, with a mean error in a change of 0.70 eV, against a bar of 0.35 and 1.42 for predicting no change", "least_change_taken_as_resolved": "0.95 eV"}}}, "warnings": ["Under this face, HgCdTe₂'s ordered cell has planes with unlike shares of Hg and Cd, where a random alloy's are alike. So its bare levels and the values belong to this ordering and ending, and needn't be the alloy's.", "HgCdTe₂ is a small ordered cell, which stands for a crystal whose mixed atoms are usually disordered. Its gap and band edges may differ from a random one's by a few tenths of an eV.", "Nothing tests how far the two crystals would react in time, or whether this interface could be grown. Other faces, endings or oxygen contents can give very different values."], "caution": "Some of these results are doubtful; see the notes after them.", "substrate": {"formula": "HgCdTe2", "space_group": "P-4m2", "lattice_lengths_A": [4.609, 4.609, 6.555], "face": "(100)", "cells_in_the_ending": 1, "outer_planes_before_relaxing": "CdTe, HgTe at 2.3 Å", "on_the_relaxed_bare_face": "each element's outermost atom lies at a depth of 0.0 Å for Te, 0.8 Å for Cd and 2.4 Å for Hg", "hse06_gap_eV": 0.38, "r2scan_rvv10_gap_without_spin_orbit_coupling_eV": 0.29, "spin_orbit_coupling_included": true, "bare_ionisation_energy_eV": 5.05, "bare_electron_affinity_eV": 4.67}, "film": {"formula": "Bi2S3", "space_group": "Pnma", "lattice_lengths_A": [11.379, 3.986, 11.102], "face": "(100)", "cells_in_the_ending": 1, "outer_planes_before_relaxing": "S, Bi at 0.6 Å, S at 1.0 Å, S at 1.9 Å", "on_the_relaxed_bare_face": "each element's outermost atom lies at a depth of 0.0 Å for S and 0.7 Å for Bi", "note": "The lattice lengths are the unstrained crystal's, and the bare levels the strained film's.", "hse06_gap_eV": 1.47, "r2scan_rvv10_gap_without_spin_orbit_coupling_eV": 1.64, "spin_orbit_coupling_included": true, "bare_ionisation_energy_eV": 6.14, "bare_electron_affinity_eV": 4.67}, "fit": "2 cells of Bi₂S₃(100) on 3 of HgCdTe₂(100), with [010] along [011], in 90.6 Å² and 140 atoms; the film is strained by +1.9% and +0.5% in the plane and −0.6% along its normal", "values": {"valence_offset_eV": -1.13, "conduction_offset_eV": -0.04, "work_of_separation_J_per_m2": 0.23, "shortest_distance_across_A": 2.69, "interface_dipole_eV": -0.04, "alignment": "between types I and II, as the two conduction edges are nearly level"}, "standard_errors": {"work_of_separation_J_per_m2": 0.01, "valence_offset_eV": 0.16, "conduction_offset_eV": 0.16, "interface_dipole_eV": 0.1, "shortest_distance_across_A": 0.36}, "definitions": {"valence_offset_eV": "The film's valence edge less the substrate's.", "conduction_offset_eV": "The film's conduction edge less the substrate's.", "work_of_separation_J_per_m2": "The energy to part the interface into two relaxed slabs, with the film still strained.", "shortest_distance_across_A": "The shortest distance between an atom of the substrate and one of the film.", "interface_dipole_eV": "How far joining raises the film's levels against the substrate's, from where a common vacuum level puts them.", "standard_errors": "Rough allowances for tied endings, a field in a slab, charge in r²SCAN's bands or a semimetal's gap on the k-mesh. They aren't statistical, and leave out the method's own error."}, "search": ["the learned potential PET-MAD, with D3's dispersion, relaxed 32 placings of 2 pairs of endings, and has a work of separation of 0.24 J/m² for this one", "HgCdTe₂ ends, before relaxing and in one cell of its face, in CdTe, HgTe at 2.3 Å", "Bi₂S₃ ends, before relaxing and in one cell of its face, in S, Bi at 0.6 Å, S at 1.0 Å, S at 1.9 Å", "HgCdTe₂'s indices are on its ordered cell's axes, and its (100) is the (110) face of its parent zincblende"], "other_endings": ["in the same DFT with HgCdTe₂ ending in HgTe, CdTe at 2.3 Å, which ranks 0.01 J/m² behind: valence offset −0.81 eV, conduction offset +0.28 eV, dipole +0.15 eV and work of separation 0.21 J/m², with a bare ionisation energy of 5.16 eV for HgCdTe₂ and S–Te nearest across (its joined cell's furthest atom, of Hg, moved 0.87 Å)", "another pair of endings ties with the first, in this ranking or in the potential's alone, so its values could have come first"], "bonding": "shortest distance across 2.69 Å (S–Cd, the film's atom first); contacts within 1.17 times their covalent radii and 0.7 Å of both atoms' shortest: S–Cd 1.1 per nm² at 2.69 Å, Bi–Te 1.1 per nm² at 3.33 Å", "structure": {"cell_A": [[4.609, 6.555, 0.0], [-9.218, 6.555, 0.0], [0.0, 0.0, 60.48]], "symbols": "Hg Te Cd Te Hg Te Cd Te Hg Te Cd Te Hg Te Cd Te Hg Te Cd Te Hg Te Cd Te Hg Te Cd Te Hg Te Cd Te Hg Te Cd Te Hg Te Cd Te Hg Te Cd Te Hg Te Cd Te Hg Te Cd Te Hg Te Cd Te Hg Te Cd Te S Bi S S Bi Bi S S Bi S S Bi S S Bi Bi S S Bi S S Bi S S Bi Bi S S Bi S S Bi S S Bi Bi S S Bi S S Bi S S Bi Bi S S Bi S S Bi S S Bi Bi S S Bi S S Bi S S Bi Bi S S Bi S S Bi S S Bi Bi S S Bi S", "substrate_atoms": 60, "positions_from_the_learned_potential_A": [[-4.61, 6.11, 8.41], [-2.31, 11.33, 7.61], [-2.3, 9.91, 10.05], [-4.61, 8.26, 10.15], [-4.61, 6.56, 12.43], [-2.3, 11.46, 12.43], [-2.3, 9.83, 14.74], [-4.61, 8.2, 14.74], [-4.61, 6.56, 17.04], [-2.3, 11.46, 17.04], [-2.3, 9.83, 19.35], [-4.61, 8.2, 19.35], [-4.61, 6.56, 21.65], [-2.3, 11.46, 21.65], [-2.3, 9.83, 23.95], [-4.61, 8.2, 23.95], [-4.68, 6.45, 26.22], [-2.36, 11.41, 26.32], [-2.19, 9.5, 28.41], [-4.76, 8.34, 28.29], [-4.61, 12.66, 8.41], [2.3, 4.78, 7.61], [2.31, 3.36, 10.05], [0.0, 1.7, 10.15], [0.0, 0.0, 12.43], [2.3, 4.91, 12.43], [2.3, 3.28, 14.74], [-0.0, 1.65, 14.74], [0.0, 0.0, 17.04], [2.3, 4.91, 17.04], [2.3, 3.28, 19.35], [-0.0, 1.65, 19.35], [0.0, 0.0, 21.65], [2.3, 4.91, 21.65], [2.3, 3.28, 23.95], [-0.0, 1.65, 23.95], [0.05, 0.13, 26.43], [2.25, 5.16, 26.05], [2.07, 3.07, 27.78], [0.02, 1.57, 28.88], [-0.0, 6.11, 8.41], [-2.31, 4.78, 7.61], [-2.3, 3.36, 10.05], [0.0, 8.26, 10.15], [0.0, 6.56, 12.43], [-2.3, 4.91, 12.43], [-2.3, 3.28, 14.74], [0.0, 8.2, 14.74], [0.0, 6.56, 17.04], [-2.3, 4.91, 17.04], [-2.3, 3.28, 19.35], [0.0, 8.2, 19.35], [0.0, 6.56, 21.65], [-2.3, 4.91, 21.65], [-2.3, 3.28, 23.95], [0.0, 8.2, 23.95], [-0.13, 6.75, 26.36], [-2.32, 4.89, 26.27], [-2.38, 2.84, 28.16], [0.03, 7.89, 28.84], [0.88, 4.6, 52.87], [0.69, 7.18, 52.15], [-4.77, 11.08, 51.94], [-2.07, 6.68, 50.97], [2.32, 3.57, 50.73], [-2.66, 9.56, 50.18], [1.47, 6.63, 49.81], [-4.93, 8.71, 49.03], [-1.13, 6.02, 48.63], [-1.45, 8.7, 47.97], [1.98, 3.78, 47.17], [-4.63, 10.94, 46.54], [0.82, 7.07, 46.12], [-4.3, 8.27, 45.31], [0.75, 4.68, 44.94], [-1.33, 8.61, 44.55], [-5.51, 11.58, 44.18], [-1.41, 6.22, 43.38], [-5.18, 8.91, 42.95], [-2.57, 9.52, 42.33], [0.89, 4.6, 41.51], [0.58, 7.27, 40.89], [-4.87, 11.14, 40.46], [-2.05, 6.67, 39.65], [2.12, 3.7, 39.28], [-2.71, 9.61, 38.9], [1.46, 6.64, 38.52], [-4.94, 8.72, 37.72], [-1.18, 6.03, 37.29], [-1.48, 8.7, 36.67], [2.02, 3.82, 35.85], [-4.56, 10.93, 35.19], [0.85, 7.09, 34.79], [-4.26, 8.28, 34.0], [0.81, 4.64, 33.66], [-1.06, 8.46, 33.21], [-5.51, 11.6, 32.84], [-1.37, 6.19, 31.94], [-5.09, 8.78, 31.58], [-2.57, 9.64, 31.05], [-1.42, 1.32, 52.87], [-1.61, 3.9, 52.15], [-7.07, 7.8, 51.94], [-4.38, 3.41, 50.97], [0.01, 0.29, 50.73], [-4.96, 6.28, 50.18], [-0.83, 3.36, 49.81], [-7.24, 5.43, 49.03], [-3.44, 2.74, 48.63], [-3.76, 5.42, 47.97], [-0.33, 0.51, 47.17], [-6.94, 7.67, 46.54], [-1.49, 3.8, 46.12], [-6.61, 4.99, 45.31], [-1.56, 1.4, 44.94], [-3.64, 5.33, 44.55], [-7.81, 8.3, 44.18], [-3.71, 2.94, 43.38], [-7.48, 5.63, 42.95], [-4.87, 6.24, 42.33], [-1.41, 1.33, 41.51], [-1.72, 4.0, 40.89], [-7.17, 7.87, 40.46], [-4.35, 3.39, 39.65], [-0.18, 0.42, 39.28], [-5.01, 6.33, 38.9], [-0.85, 3.36, 38.52], [-7.24, 5.45, 37.72], [-3.48, 2.76, 37.29], [-3.78, 5.42, 36.67], [-0.27, 0.51, 35.84], [-6.83, 7.67, 35.22], [-1.43, 3.78, 34.83], [-6.62, 5.04, 34.05], [-1.46, 1.38, 33.64], [-3.49, 5.26, 33.22], [-7.8, 8.36, 32.87], [-3.58, 2.92, 31.96], [-7.45, 5.67, 31.72], [-4.86, 6.15, 31.07]], "relaxed_positions_A": [[-4.61, 6.11, 8.41], [-2.31, 11.33, 7.61], [-2.3, 9.91, 10.05], [-4.61, 8.26, 10.15], [-4.61, 6.56, 12.43], [-2.3, 11.46, 12.43], [-2.3, 9.83, 14.74], [-4.61, 8.2, 14.74], [-4.61, 6.56, 17.04], [-2.3, 11.46, 17.04], [-2.3, 9.83, 19.35], [-4.61, 8.2, 19.35], [-4.61, 6.56, 21.65], [-2.3, 11.46, 21.65], [-2.3, 9.83, 23.95], [-4.61, 8.2, 23.95], [-4.68, 6.44, 26.2], [-2.36, 11.41, 26.33], [-2.18, 9.48, 28.39], [-4.76, 8.34, 28.29], [-4.61, 12.66, 8.41], [2.3, 4.78, 7.61], [2.31, 3.36, 10.05], [0.0, 1.7, 10.15], [0.0, 0.0, 12.43], [2.3, 4.91, 12.43], [2.3, 3.28, 14.74], [0.0, 1.65, 14.74], [0.0, 0.0, 17.04], [2.3, 4.91, 17.04], [2.3, 3.28, 19.35], [0.0, 1.65, 19.35], [0.0, 0.0, 21.65], [2.3, 4.91, 21.65], [2.3, 3.28, 23.95], [0.0, 1.65, 23.95], [0.05, 0.14, 26.42], [2.26, 5.15, 26.05], [2.07, 3.05, 27.77], [0.02, 1.56, 28.88], [-0.0, 6.11, 8.41], [-2.31, 4.78, 7.61], [-2.3, 3.36, 10.05], [0.0, 8.26, 10.15], [0.0, 6.56, 12.43], [-2.3, 4.91, 12.43], [-2.3, 3.28, 14.74], [0.0, 8.2, 14.74], [0.0, 6.56, 17.04], [-2.3, 4.91, 17.04], [-2.3, 3.28, 19.35], [0.0, 8.2, 19.35], [0.0, 6.56, 21.65], [-2.3, 4.91, 21.65], [-2.3, 3.28, 23.95], [0.0, 8.2, 23.95], [-0.12, 6.75, 26.35], [-2.31, 4.9, 26.27], [-2.37, 2.83, 28.13], [0.05, 7.88, 28.83], [0.88, 4.61, 52.85], [0.69, 7.19, 52.14], [-4.78, 11.09, 51.92], [-2.08, 6.7, 50.96], [2.31, 3.58, 50.72], [-2.66, 9.57, 50.16], [1.47, 6.65, 49.79], [-4.94, 8.72, 49.01], [-1.14, 6.03, 48.61], [-1.46, 8.71, 47.96], [1.97, 3.8, 47.15], [-4.64, 10.96, 46.53], [0.81, 7.09, 46.1], [-4.31, 8.28, 45.3], [0.74, 4.69, 44.92], [-1.34, 8.62, 44.54], [-5.51, 11.59, 44.17], [-1.41, 6.23, 43.36], [-5.18, 8.92, 42.93], [-2.57, 9.53, 42.31], [0.88, 4.62, 41.49], [0.58, 7.29, 40.87], [-4.87, 11.16, 40.44], [-2.05, 6.68, 39.64], [2.12, 3.71, 39.26], [-2.71, 9.62, 38.88], [1.45, 6.65, 38.51], [-4.95, 8.74, 37.7], [-1.18, 6.05, 37.28], [-1.48, 8.71, 36.65], [2.02, 3.82, 35.86], [-4.57, 10.94, 35.18], [0.85, 7.09, 34.81], [-4.26, 8.27, 34.01], [0.8, 4.65, 33.67], [-1.06, 8.47, 33.21], [-5.51, 11.61, 32.83], [-1.35, 6.19, 31.97], [-5.07, 8.77, 31.57], [-2.56, 9.62, 31.05], [-1.43, 1.33, 52.85], [-1.62, 3.91, 52.14], [-7.08, 7.81, 51.92], [-4.38, 3.42, 50.96], [0.01, 0.3, 50.72], [-4.97, 6.29, 50.16], [-0.84, 3.37, 49.79], [-7.24, 5.45, 49.01], [-3.44, 2.76, 48.61], [-3.76, 5.43, 47.96], [-0.33, 0.52, 47.15], [-6.94, 7.68, 46.53], [-1.49, 3.81, 46.1], [-6.61, 5.01, 45.3], [-1.56, 1.42, 44.92], [-3.64, 5.35, 44.54], [-7.82, 8.32, 44.17], [-3.72, 2.95, 43.36], [-7.49, 5.64, 42.93], [-4.88, 6.25, 42.31], [-1.42, 1.34, 41.49], [-1.73, 4.01, 40.87], [-7.18, 7.88, 40.44], [-4.36, 3.41, 39.64], [-0.19, 0.44, 39.26], [-5.02, 6.34, 38.88], [-0.85, 3.38, 38.51], [-7.25, 5.46, 37.7], [-3.49, 2.77, 37.28], [-3.79, 5.44, 36.65], [-0.28, 0.51, 35.85], [-6.83, 7.69, 35.21], [-1.43, 3.79, 34.84], [-6.61, 5.06, 34.05], [-1.46, 1.38, 33.66], [-3.5, 5.27, 33.23], [-7.8, 8.36, 32.86], [-3.58, 2.92, 31.97], [-7.43, 5.66, 31.72], [-4.84, 6.15, 31.07]], "largest_force_eV_per_A": 0.028}, "notes_on_the_results": {"warnings": ["The comparison with measurements had no search of the whole zone, and took every spin–orbit shift from r²SCAN, so it doesn't test how the edges of HgCdTe₂ and Bi₂S₃ are found here."]}, "run_times": ["structure search with the learned potential PET-MAD and D3 (140 atoms): 214 s on 16 vCPUs (Intel Xeon).", "r²SCAN+rVV10 potentials and edges of a bulk crystal in our DFT code, 2 runs (4 to 20 atoms): 4 to 10 s each on 16 vCPUs (AMD EPYC, Intel Xeon).", "HSE06 band edges of a bulk crystal in our DFT code (4 atoms): 8 s on 16 vCPUs (AMD EPYC).", "HSE06 band edges of a bulk crystal in our DFT code (20 atoms): 10 s on 60 vCPUs (AMD EPYC).", "r²SCAN+rVV10 relaxation of a slab in our DFT code, 5 runs (60 to 140 atoms): 44 to 540 s each on 16 vCPUs (AMD EPYC, Intel Xeon).", "r²SCAN+rVV10 single point of a slab in our DFT code, 5 runs (60 to 140 atoms): 58 to 483 s each on 16 vCPUs (AMD EPYC, Intel Xeon).", "HSE06 band edges of HgCdTe₂, at listed points and over the zone, in our DFT code (4 atoms): 13 s on 16 vCPUs (AMD EPYC).", "HSE06 band edges of HgCdTe₂ over the zone, without and with spin–orbit coupling, each started from r²SCAN, in our DFT code (4 atoms): 36 s on 16 vCPUs (Intel Xeon).", "HSE06 band edges of Bi₂S₃, at listed points and over the zone, in our DFT code (20 atoms): 26 s on 16 vCPUs (AMD EPYC).", "HSE06 band edges of Bi₂S₃ over the zone, without and with spin–orbit coupling, each started from r²SCAN, in our DFT code (20 atoms): 191 s on 16 vCPUs (Intel Xeon)."]}